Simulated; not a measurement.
{"series": "Adsorption of AsH3 on Si(111)", "what_changes": "how the surface is ended", "about": "These values are gathered from the members' own records, and the series may have further members that aren't given here. A pair of members is compared in the methods that have both. The methods disagree on it if two put it in opposite orders, each by more than any stated margin, and it's otherwise too close to tell if one is within that margin. Signs are counted likewise. A percentage is null where the mean size is within the margin. Agreement between methods doesn't show that they're right.", "quantities": [{"quantity": "adsorption energy, in eV", "methods_and_checks": ["Plane-wave PAW DFT, with one adsorbate in a periodic slab's cell. A learned potential proposed the poses, r²SCAN+rVV10 relaxed the best, and the other functionals took its lowest structure, which they relaxed again on metals and left as it was elsewhere, so another form may be lower in them. Each value is for the lowest structure found in which the adsorbate stays whole, counted from the clean slab and the free adsorbate, and is negative for binding. A member that reacted in every start, or in effect in its lowest structure, is missing. Reactions weren't searched for and no barrier was calculated, so a member with no remark on a lower product may be only metastable too. Members can also differ in their cell, as each one's coverage shows, and unlike surfaces in their slab's thickness and in how fully they're ended."], "members": [{"member": "Si(111), with one CH₃ on each top Si atom", "note": "0.9 per nm²; no bond to the surface; its class is unchecked against measurements", "r²SCAN+rVV10": -0.15, "rev-vdW-DF2": -0.14, "RPBE-D3": -0.16, "HSE06-D3": -0.19, "ωB97M-V": -0.17}, {"member": "Si(111), with one Cl on each top Si atom", "note": "0.9 per nm²; no bond to the surface; its class is unchecked against measurements", "r²SCAN+rVV10": -0.15, "rev-vdW-DF2": -0.14, "RPBE-D3": -0.16, "HSE06-D3": -0.2, "ωB97M-V": -0.17}, {"member": "Si(111), with one H on each top Si atom", "note": "0.9 per nm²; no bond to the surface; its class is unchecked against measurements", "r²SCAN+rVV10": -0.13, "rev-vdW-DF2": -0.14, "RPBE-D3": -0.15, "HSE06-D3": -0.22, "ωB97M-V": -0.17}], "agreement": {"margin": 0.05, "all methods": {"on_each_member's_sign": {"agree": 3, "disagree": 0}, "on_each_pair's_order": {"agree": 0, "disagree": 0, "too_close_to_tell": 3}}, "rev-vdW-DF2 against r²SCAN+rVV10": {"on_each_member's_sign": {"agree": 3, "disagree": 0}, "on_each_pair's_order": {"agree": 0, "disagree": 0, "too_close_to_tell": 3}, "mean_difference": 0.00333, "mean_absolute_difference_as_percent_of_the_mean_size": 7.0, "mean_absolute_difference_in_changes_between_members_as_percent_of_their_mean_size": null}, "RPBE-D3 against r²SCAN+rVV10": {"on_each_member's_sign": {"agree": 3, "disagree": 0}, "on_each_pair's_order": {"agree": 0, "disagree": 0, "too_close_to_tell": 3}, "mean_difference": -0.0133, "mean_absolute_difference_as_percent_of_the_mean_size": 9.3, "mean_absolute_difference_in_changes_between_members_as_percent_of_their_mean_size": null}, "HSE06-D3 against r²SCAN+rVV10": {"on_each_member's_sign": {"agree": 3, "disagree": 0}, "on_each_pair's_order": {"agree": 0, "disagree": 0, "too_close_to_tell": 3}, "mean_difference": -0.06, "mean_absolute_difference_as_percent_of_the_mean_size": 41.9, "mean_absolute_difference_in_changes_between_members_as_percent_of_their_mean_size": null}, "ωB97M-V against r²SCAN+rVV10": {"on_each_member's_sign": {"agree": 3, "disagree": 0}, "on_each_pair's_order": {"agree": 0, "disagree": 0, "too_close_to_tell": 3}, "mean_difference": -0.0267, "mean_absolute_difference_as_percent_of_the_mean_size": 18.6, "mean_absolute_difference_in_changes_between_members_as_percent_of_their_mean_size": null}}}]}